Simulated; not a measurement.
{"property": "local vibrational modes of a defect", "host": "rock-salt MgO", "formula": "MgO", "defect": "B on a site of Mg paired with Ti on a site of Mg", "symbol": "B_Mg–Ti_Mg", "charge": "+1", "space_group_of_the_host": "Fm-3m", "series": ["Local modes of B on a site of Mg paired with another defect, in rock-salt MgO", "Local modes of B_Mg–Ti_Mg in rock-salt MgO, by charge", "Local modes of B_Mg–Ti_Mg(+1) across hosts"], "method": "Every value is calculated by DFT, and not measured, in the plane-wave PAW program VASP 6.6.1, and is in the meta-GGA r²SCAN unless it's under another method's name. The cell has 78 sites, on the lattice of r²SCAN in our DFT code, with one mean-value k-point, a cutoff of 500 eV and the PAW files B_GW, Mg, O_GW_new and Ti_sv_GW. Its charge has a uniform background, and its forces no correction for that. Each run began with a rough one in PBEsol, from neutral atoms, whose mismatch in charge can set off a BRMIX warning there. The form and spin that it starts from were the lowest at this charge in HSE06, in a search of many sites, shapes and spins in our DFT code, on an earlier build, in which this charge is stable for some Fermi levels. That leaves out states whose carrier spreads into the host's bands. Such a search misses a lower form in about 4% of cases. r²SCAN relaxed that start, and moved the light atom (B#1) by ±0.02 Å along three axes. The other force constants began as the perfect supercell's in r²SCAN, with guessed springs for new bonds. Those that a local mode needs were then calculated, by further moves along it, until at least 95% of it lay along calculated moves. That analysis is by our own code. To compare methods, the screened hybrid HSE06 and the GGAs PBEsol and RPBE were each set to relax the defect in that cell, and to move it there along the highest of those modes, up to three (only the highest of a degenerate set), allowing for a small change in their shape. All keep that one lattice. Each method's own would change its values. There is no dispersion term, spin–orbit coupling, temperature or zero-point expansion of the lattice.", "lab_check": "For modes of heavier atoms, r²SCAN passed a check against 45 measured lines in semiconductors, with none in an oxide. It found no mode for one. Its harmonic values of the rest were 2.0% off on average and 9% at worst, and its changes between defects in one host were 8% off, with the right sign in 269 of the 270 that were over 3%. HSE06 was about 2% off, and PBEsol and RPBE 3 to 4% too low. Over both H and heavier atoms, 45 isotope shifts were 4.6% off. Most of the measured lines were read in abstracts, reviews and tables, and no mode in a gap of the host's bands was among them.", "known_error": "In 95 defects in oxides, nitrides and other crystals with wide gaps, a cell of about twice this size changed local modes by 0.5% on average and 2.6% at most, but for one that relaxed otherwise. A 2×2×2 k-mesh changed those of about 120 defects by 0.2% on average and 3% at most. Harder PAW files at 950 eV changed 115 defects' modes by 0.5% on average and 7% at most. Moving every atom changed three defects' by at most 0.2%. A mode near a band's edge can count as local in one cell and not in another, and one can be missed if it's weakly localised, above all in a gap, or if it lies mostly on a displaced neighbour. Under 1,000 cm⁻¹ HSE06's values, which come from its forces, are now and then rough. ", "definitions": "A local mode here lies outside the perfect crystal's phonon bands (over 1% above their top, or in a gap and 2.5% clear of them), and has at least 30% of its kinetic energy on the light atoms and their neighbours. The defect's other atoms may have modes of their own, which are given apart, and only where they were calculated and lie over 2% above the bands. The point group is that of the atoms within about 3 Å of the defect, to 0.05 Å. Modes that it makes degenerate are given as one, at their mean, since the cell's shape and its k-points can split them, and can lower the point group too. Wavenumbers are harmonic unless they're called anharmonic, and are for each element's commonest isotope. Whether a mode shows in infrared absorption or Raman scattering isn't calculated. A light atom's force constants and own wavenumbers are with every other atom held, along its three principal axes, and aren't lines of a spectrum. Its quartiles are those of the wavenumbers among which its kinetic energy along that axis is shared once all atoms move. Inside the host's bands these are rough, since they rest mostly on the perfect crystal's force constants, and are no sharp lines. A small v is a vacancy.", "notes": ["In the run with a net spin of 0 μB the energy stopped changing before the density was self-consistent, so that energy is rough."], "structure_in_r²SCAN": {"shape": "One Ti lies on a 6-fold site of Mg, with 6 O at 2.08 to 2.25 Å. One B lies 0.92 Å from a 6-fold site of Mg, with 3 O at 1.39 to 1.41 Å and 3 Mg at 2.40 to 2.46 Å. Those two atoms are 3.13 Å apart.", "point_group": "C1", "atoms_Å": {"B#1": "0.000 0.000 0.000", "O#2": "0.464 1.240 0.422", "O#3": "0.437 -0.438 -1.267", "O#4": "-1.264 -0.415 0.470", "Mg#5": "-1.679 -0.488 -1.645", "Mg#6": "0.554 1.737 -1.628", "Mg#7": "-1.652 1.728 0.585", "Ti#8": "0.535 1.599 2.638"}, "largest_force_left_eV/Å": 0.009}, "electrons_in_r²SCAN": {"net_spin_μB": 2, "moments_in_the_atoms'_spheres_μB": {"Ti#8": 1.43}, "least_gap_within_one_spin_at_the_k_point_eV": 1.18, "energies_of_other_net_spins_above_it_unrelaxed_eV": {"0 μB, with every electron paired (opposed spins weren't tried, and may lie lower)": 1.46, "4 μB": 5.87}}, "top_of_the_host's_phonon_bands_in_r²SCAN": "703 cm⁻¹, from the force constants of a perfect cell of 160 sites. Those lack the long-range field of the longest longitudinal optical waves, which may lie higher, or in a gap. Without that field a gap among the optical bands can also close, and a mode in it then isn't listed.", "local_modes": [{"r²SCAN_wavenumber_cm⁻¹": 1178, "degeneracy": 1, "lies": "68% above the host's phonon bands", "motion": "It mainly stretches O#2–B#1.", "shares_of_its_kinetic_energy": {"B#1": 0.74, "O#2": 0.18, "O#3": 0.03, "O#4": 0.03}, "moves_for_a_longest_of_1": {"B#1": "-0.41 -0.81 -0.41", "O#2": "0.16 0.34 0.15", "O#3": "-0.01 0.10 0.14", "O#4": "0.13 0.09 -0.01"}, "changes_of_bonds_with_those_moves": {"B#1–O#2": 1.39, "B#1–O#3": -0.65, "B#1–O#4": -0.61, "B#1–Mg#5": -0.78, "B#1–Mg#6": 0.41, "B#1–Mg#7": 0.41}, "direction_of_B#1's_move": "19° from a ⟨111⟩ direction", "isotopes_in_r²SCAN": [{"change": "¹⁰B in place of ¹¹B at B#1", "wavenumber_cm⁻¹": 1221, "shift_cm⁻¹": 42.9}, {"change": "¹⁸O in place of ¹⁶O at O#2", "wavenumber_cm⁻¹": 1167, "shift_cm⁻¹": -11.0}], "by_method_cm⁻¹": {"r²SCAN": 1178, "HSE06": 1205, "PBEsol": 1147, "RPBE": 1146}, "methods'_range_as_%_of_their_mean": 5.0}, {"r²SCAN_wavenumber_cm⁻¹": 1134, "degeneracy": 1, "lies": "61% above the host's phonon bands", "shares_of_its_kinetic_energy": {"B#1": 0.74, "O#3": 0.12, "O#4": 0.11}, "moves_for_a_longest_of_1": {"B#1": "0.70 0.01 -0.71", "O#2": "-0.06 -0.01 0.05", "O#3": "-0.14 0.09 0.28", "O#4": "-0.27 -0.08 0.15"}, "changes_of_bonds_with_those_moves": {"B#1–O#3": -1.18, "B#1–O#4": 1.18, "B#1–Mg#6": -0.67, "B#1–Mg#7": 0.67}, "direction_of_B#1's_move": "1° from a ⟨110⟩ direction", "isotopes_in_r²SCAN": [{"change": "¹⁰B in place of ¹¹B at B#1", "wavenumber_cm⁻¹": 1175, "shift_cm⁻¹": 40.9}], "by_method_cm⁻¹": {"r²SCAN": 1134, "HSE06": 1174, "PBEsol": 1088, "RPBE": 1091}, "methods'_range_as_%_of_their_mean": 7.6}, {"r²SCAN_wavenumber_cm⁻¹": 860, "degeneracy": 1, "lies": "22% above the host's phonon bands", "motion": "It's mostly a motion of other atoms, with under a tenth of its kinetic energy on B#1.", "shares_of_its_kinetic_energy": {"O#3": 0.32, "O#4": 0.32, "O#2": 0.31, "B#1": 0.04}, "moves_for_a_longest_of_1": {"B#1": "0.29 -0.13 0.25", "O#2": "0.34 0.84 0.37", "O#3": "0.29 -0.40 -0.87", "O#4": "-0.87 -0.37 0.33"}, "changes_of_bonds_with_those_moves": {"B#1–O#2": 0.92, "B#1–O#3": 1.09, "B#1–O#4": 1.13, "B#1–Mg#5": 0.33, "B#1–Mg#6": 0.16, "B#1–Mg#7": 0.19}, "isotopes_in_r²SCAN": [{"change": "¹⁰B in place of ¹¹B at B#1", "wavenumber_cm⁻¹": 861, "shift_cm⁻¹": 1.8}], "by_method_cm⁻¹": {"r²SCAN": 860, "HSE06": 883, "PBEsol": 801, "RPBE": 811}, "methods'_range_as_%_of_their_mean": 9.8}, {"r²SCAN_wavenumber_cm⁻¹": 750, "degeneracy": 1, "lies": "7% above the host's phonon bands", "shares_of_its_kinetic_energy": {"B#1": 0.56, "O#2": 0.09, "O#3": 0.08, "O#4": 0.07, "Mg#5": 0.02}, "moves_for_a_longest_of_1": {"B#1": "0.56 -0.61 0.56", "O#2": "-0.20 0.07 -0.26", "O#3": "-0.19 0.24 -0.05", "O#4": "-0.08 0.21 -0.20", "Mg#5": "-0.07 -0.08 -0.07", "Mg#6": "0.07 0.07 -0.05", "Mg#7": "-0.05 0.06 0.07"}, "changes_of_bonds_with_those_moves": {"B#1–O#2": 0.1, "B#1–Mg#5": 0.77, "B#1–Mg#6": 0.78, "B#1–Mg#7": 0.76}, "direction_of_B#1's_move": "2° from a ⟨111⟩ direction", "isotopes_in_r²SCAN": [{"change": "¹⁰B in place of ¹¹B at B#1", "wavenumber_cm⁻¹": 770, "shift_cm⁻¹": 20.7}]}], "light_atoms_in_r²SCAN": [{"atom": "B#1", "neighbours_Å": {"O#2": 1.39, "O#3": 1.41, "O#4": 1.411, "Mg#5": 2.401, "Mg#6": 2.445, "Mg#7": 2.462}, "principal_axes": [{"axis": "-0.42 -0.81 -0.41", "force_constant_eV/Å²": 43.3, "own_wavenumber_cm⁻¹": 1034, "quartiles_cm⁻¹": [680, 1180, 1180]}, {"axis": "0.70 0.00 -0.71", "force_constant_eV/Å²": 40.0, "own_wavenumber_cm⁻¹": 994, "quartiles_cm⁻¹": [650, 1130, 1130]}, {"axis": "0.58 -0.59 0.57", "force_constant_eV/Å²": 16.6, "own_wavenumber_cm⁻¹": 640, "quartiles_cm⁻¹": [470, 750, 750]}]}], "bonds_by_method_Å": {"mean from B#1 to O#2, O#3 and O#4": {"r²SCAN": 1.404, "HSE06": 1.398, "PBEsol": 1.416, "RPBE": 1.418}}, "host_crystal": {"primitive_cell_Å": ["2.1019 -2.1019 0.0000", "-2.1019 0.0000 -2.1019", "2.1019 2.1019 0.0000"], "supercell_matrices": {"78 sites": [[-1, 3, 1], [1, 3, 4], [4, 3, 2]]}}, "run_times": ["r²SCAN relaxation, force constants and local modes, in VASP, in the small cell (78 atoms): 3,080 s on 16 vCPUs (AMD EPYC).", "HSE06 relaxation and displacements, in VASP, in the small cell (78 atoms): 6,270 s on 32 vCPUs (AMD EPYC).", "PBEsol relaxation and displacements, in VASP, in the small cell (78 atoms): 663 s on 16 vCPUs (Intel Xeon).", "RPBE relaxation and displacements, in VASP, in the small cell (78 atoms): 665 s on 16 vCPUs (Intel Xeon).", "r²SCAN single point at another spin, in VASP, in the small cell, 2 runs (78 atoms): 293 to 424 s each on 16 vCPUs (AMD EPYC, Intel Xeon)."]}